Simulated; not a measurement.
{"material": "Fm-3m Ag(111) on Fm-3m K₂S(111)", "family": "metals on semiconductors and insulators", "design": {"substrate": "K2S", "film": "Ag", "fit": 1}, "method": "One abrupt interface between two stoichiometric slabs in vacuum, at 0 K, with the film strained to the substrate. Indices are on the axes of each space group's standard setting. Each crystal was relaxed beforehand in r²SCAN+rVV10 in VASP. The learned potential PET-MAD ranked its faces and endings, and with D3 chose the arrangement, and but for magnetic metals and some other magnets set the film's thinning and inner displacements and each slab's far face, which DFT holds as they are. r²SCAN+rVV10 in our DFT code (PAW, 480 eV, dipole correction) relaxed up to 6 Å on each side of the interface, and the same atoms of each slab alone, for up to three pairs of endings. The values are those of the pair with the highest work of separation less the cost of its two cuts, which is the potential's less what the bare slabs gain in DFT. Band edges are those of the unstrained bulk crystals in HSE06, plus any spin–orbit shift from r²SCAN in VASP, lined up by the atoms' potentials in each slab's middle, and followed to the interface along any field there.", "check_against_measurements": {"summary": "The barriers were compared with published measurements on 249 pairs, whatever face was measured and with a pair's two barriers related by its measured gap, and were 0.45 eV off for electrons and 0.53 for holes (root mean square), with the largest misses on wide gaps. Their differences between two substrates under one metal beat predicting none, though for electrons only narrowly without the gaps of over 5 eV, but those between two metals on one substrate didn't: they were 0.44 eV off against 0.38, though 70% of those measured at 0.2 eV or more had the right sign. The works were compared with those of 62 pairs, mostly from liquid drops on ceramics or glass and then raised by 28% (the median by which the solid metals' calculated surface energies exceed their liquids' measured surface tensions), and were 0.76 J/m² too high on average, most of all on nitrides, SiC and diamond, and their differences were worse than predicting none (1.04 against 0.54 J/m²). The dipole is unchecked. Where two metals' barriers were calculated to differ by 0.65 eV or more, the measured difference was typically a third of that, so a ranking of metals is the calculation's, and may not hold in real contacts. The 25 electron barriers that were calculated at 0.6 eV or less, with 1.5 eV or more for holes, were 0.5 eV too low on average. About a fifth of the library was added after this comparison: most of its magnets, ordered alloys and semimetals, every crystal of over 24 atoms, and those with Pr, Nd or a noble gas. Eleven electron barriers with those metals, seven of them Cr's, were then 0.77 eV off, or 0.43 without Cr on BN, which was 2.2 eV too low. Three more were stopped unfinished.", "properties": {"electron barrier": {"bar": "missed, with an error in a change of substrate of 0.63 eV, against a bar of 0.40 and 1.31 for predicting no change", "least_change_taken_as_resolved": "0.65 eV"}, "hole barrier": {"bar": "missed, with an error in a change of substrate of 0.80 eV, against a bar of 0.40 and 1.71 for predicting no change", "least_change_taken_as_resolved": "0.8 eV"}}, "failed": {"a barrier's change between two metals on one substrate": "an error of 0.44 eV, against a bar of 0.40 and 0.38 for predicting no change", "work of separation": "an error in a change of 1.04 J/m², against a bar of 0.45 and 0.54 for predicting no change"}}, "warnings": ["Nothing tests how far the two crystals would react in time, or whether this interface could be grown. Other faces, endings or oxygen contents can give very different values."], "caution": "Some of these results are doubtful; see the notes after them.", "substrate": {"formula": "K2S", "space_group": "Fm-3m", "lattice_lengths_A": [7.365, 7.365, 7.365], "face": "(111)", "cells_in_the_ending": 1, "outer_planes_before_relaxing": "K, S at 1.1 Å, K at 2.1 Å", "on_the_relaxed_bare_face": "each element's outermost atom lies at a depth of 0.0 Å for K and 1.0 Å for S", "hse06_gap_eV": 3.36, "r2scan_rvv10_gap_without_spin_orbit_coupling_eV": 2.68, "spin_orbit_coupling_included": false, "bare_ionisation_energy_eV": 3.88, "bare_electron_affinity_eV": 0.52}, "film": {"formula": "Ag", "space_group": "Fm-3m", "lattice_lengths_A": [4.083, 4.083, 4.083], "face": "(111)", "cells_in_the_ending": 1, "outer_planes_before_relaxing": "Ag, Ag at 2.4 Å", "note": "The lattice lengths are the unstrained crystal's, and the bare levels the strained film's.", "bare_work_function_eV": 4.5}, "fit": "13 cells of Ag(111) on 4 of K₂S(111), with [4-1-3] along [10-1], in 94.0 Å² and 125 atoms; the film is strained by +0.1% and +0.1% in the plane and +0.1% along its normal", "values": {"electron_barrier_eV": 2.33, "hole_barrier_eV": 1.03, "work_of_separation_J_per_m2": 0.37, "shortest_distance_across_A": 3.18, "interface_dipole_eV": 1.65}, "standard_errors": {}, "definitions": {"electron_barrier_eV": "The substrate's conduction edge less the Fermi level.", "hole_barrier_eV": "The Fermi level less the substrate's valence edge.", "work_of_separation_J_per_m2": "The energy to part the interface into two relaxed slabs, with the film still strained.", "shortest_distance_across_A": "The shortest distance between an atom of the substrate and one of the film.", "interface_dipole_eV": "How far joining raises the film's levels against the substrate's, from where a common vacuum level puts them."}, "search": ["the learned potential PET-MAD, with D3's dispersion, relaxed 32 placings, and has a work of separation of 0.42 J/m² for this one", "K₂S ends, before relaxing and in one cell of its face, in K, S at 1.1 Å, K at 2.1 Å"], "other_endings": [], "bonding": "shortest distance across 3.18 Å (Ag–K, the film's atom first); contacts within 1.17 times their covalent radii and 0.7 Å of both atoms' shortest: Ag–K 10.6 per nm² at 3.18–3.80 Å", "structure": {"cell_A": [[10.416, 0.0, 0.0], [-5.208, 9.021, 0.0], [0.0, 0.0, 44.8]], "symbols": "K S K K S K K S K K S K K S K K S K K S K K S K K S K K S K K S K K S K K S K K S K K S K K S K K S K K S K K S K K S K Ag Ag Ag Ag Ag Ag Ag Ag Ag Ag Ag Ag Ag Ag Ag Ag Ag Ag Ag Ag Ag Ag Ag Ag Ag Ag Ag Ag Ag Ag Ag Ag Ag Ag Ag Ag Ag Ag Ag Ag Ag Ag Ag Ag Ag Ag Ag Ag Ag Ag Ag Ag Ag Ag Ag Ag Ag Ag Ag Ag Ag Ag Ag Ag Ag", "substrate_atoms": 60, "positions_from_the_learned_potential_A": [[2.61, 1.51, 6.6], [0.01, 3.01, 7.65], [-2.59, 4.52, 8.73], [-0.0, 3.01, 10.85], [-2.6, 4.51, 11.9], [2.6, 1.5, 12.96], [-2.6, 4.51, 15.09], [2.6, 1.5, 16.15], [0.0, 3.01, 17.21], [2.6, 1.5, 19.34], [0.0, 3.01, 20.4], [7.8, 4.51, 21.48], [0.0, 3.0, 23.63], [0.0, 0.0, 24.61], [2.6, 1.51, 25.72], [0.0, 6.02, 6.6], [-2.6, 7.52, 7.65], [0.01, 0.01, 8.73], [-2.61, 7.52, 10.85], [5.21, 9.02, 11.9], [-0.0, 6.01, 12.96], [5.21, 9.02, 15.09], [0.0, 6.01, 16.15], [-2.6, 7.52, 17.21], [0.0, 6.01, 19.34], [-2.6, 7.52, 20.4], [0.0, 0.0, 21.49], [-2.6, 7.5, 23.64], [7.81, 4.49, 24.6], [-0.0, 5.98, 25.73], [7.82, 1.51, 6.6], [5.21, 3.01, 7.65], [2.61, 4.52, 8.73], [5.2, 3.01, 10.85], [2.6, 4.51, 11.9], [7.81, 1.5, 12.96], [2.6, 4.51, 15.09], [7.81, 1.5, 16.15], [5.21, 3.01, 17.21], [7.81, 1.5, 19.34], [5.21, 3.01, 20.4], [2.61, 4.51, 21.48], [5.2, 2.99, 23.66], [-0.01, 9.01, 24.65], [7.82, 1.51, 25.73], [5.21, 6.02, 6.6], [2.61, 7.52, 7.65], [5.22, 0.01, 8.73], [2.6, 7.52, 10.85], [0.0, 9.02, 11.9], [5.21, 6.01, 12.96], [0.0, 9.02, 15.09], [5.21, 6.01, 16.15], [2.6, 7.52, 17.21], [5.21, 6.01, 19.34], [2.6, 7.52, 20.4], [5.21, 0.0, 21.5], [2.61, 7.51, 23.66], [2.6, 4.51, 24.61], [5.21, 6.01, 25.71], [8.8, 1.8, 38.2], [8.41, 3.42, 35.84], [7.2, 2.26, 33.49], [8.81, 1.81, 31.14], [8.41, 3.43, 28.74], [6.0, 1.11, 38.2], [5.6, 2.73, 35.84], [4.39, 1.57, 33.49], [5.97, 1.11, 31.14], [5.6, 2.72, 28.75], [2.79, 8.05, 38.2], [7.6, 0.64, 35.84], [1.19, 8.51, 33.49], [2.8, 8.04, 31.17], [7.6, 0.63, 28.86], [3.19, 0.41, 38.2], [2.8, 2.03, 35.84], [1.59, 0.88, 33.49], [3.21, 0.39, 31.13], [2.8, 2.03, 28.87], [-0.01, 7.35, 38.2], [-0.41, 8.97, 35.84], [-1.61, 7.82, 33.49], [-0.0, 7.37, 31.13], [-0.4, 8.97, 28.64], [1.99, 5.27, 38.2], [1.59, 6.89, 35.84], [0.39, 5.73, 33.49], [1.99, 5.26, 31.13], [1.6, 6.89, 28.78], [-4.82, 8.74, 38.2], [-0.01, 1.34, 35.84], [9.2, 0.18, 33.49], [-4.82, 8.75, 31.13], [-0.01, 1.33, 28.72], [-2.81, 6.66, 38.2], [-3.21, 8.28, 35.84], [6.0, 7.12, 33.49], [-2.82, 6.66, 31.16], [-3.22, 8.27, 28.75], [-0.81, 4.58, 38.2], [-1.21, 6.2, 35.84], [-2.42, 5.04, 33.49], [-0.81, 4.58, 31.14], [-1.22, 6.2, 28.83], [1.19, 2.5, 38.2], [0.79, 4.11, 35.84], [-0.41, 2.96, 33.49], [1.18, 2.49, 31.15], [0.79, 4.1, 28.75], [4.8, 5.97, 38.2], [4.4, 7.58, 35.84], [3.19, 6.43, 33.49], [4.79, 5.96, 31.13], [4.39, 7.59, 28.77], [6.8, 3.88, 38.2], [6.4, 5.5, 35.84], [5.2, 4.35, 33.49], [6.81, 3.87, 31.14], [6.41, 5.49, 28.81], [4.0, 3.19, 38.2], [3.6, 4.81, 35.84], [2.39, 3.65, 33.49], [4.01, 3.21, 31.15], [3.59, 4.8, 28.72]], "relaxed_positions_A": [[2.61, 1.51, 6.6], [0.01, 3.01, 7.65], [-2.59, 4.52, 8.73], [-0.0, 3.01, 10.85], [-2.6, 4.51, 11.9], [2.6, 1.5, 12.96], [-2.6, 4.51, 15.09], [2.6, 1.5, 16.15], [0.0, 3.01, 17.21], [2.6, 1.5, 19.34], [0.0, 3.01, 20.4], [7.81, 4.51, 21.47], [0.0, 3.01, 23.62], [-0.0, 0.0, 24.67], [2.58, 1.51, 25.69], [0.0, 6.02, 6.6], [-2.6, 7.52, 7.65], [0.01, 0.01, 8.73], [-2.61, 7.52, 10.85], [5.21, 9.02, 11.9], [0.0, 6.01, 12.96], [5.21, 9.02, 15.09], [0.0, 6.01, 16.15], [-2.6, 7.52, 17.21], [0.0, 6.01, 19.34], [-2.6, 7.52, 20.4], [-0.0, -0.0, 21.47], [-2.6, 7.51, 23.64], [7.81, 4.5, 24.65], [0.0, 5.99, 25.7], [7.82, 1.51, 6.6], [5.21, 3.01, 7.65], [2.61, 4.52, 8.73], [5.2, 3.01, 10.85], [2.6, 4.51, 11.9], [7.81, 1.5, 12.96], [2.6, 4.51, 15.09], [7.81, 1.5, 16.15], [5.21, 3.01, 17.21], [7.81, 1.5, 19.34], [5.21, 3.01, 20.4], [2.61, 4.51, 21.47], [5.2, 3.0, 23.64], [-0.01, 9.01, 24.73], [7.82, 1.51, 25.69], [5.21, 6.02, 6.6], [2.61, 7.52, 7.65], [5.22, 0.01, 8.73], [2.6, 7.52, 10.85], [0.0, 9.02, 11.9], [5.21, 6.01, 12.96], [0.0, 9.02, 15.09], [5.21, 6.01, 16.15], [2.6, 7.52, 17.21], [5.21, 6.01, 19.34], [2.6, 7.52, 20.4], [5.21, -0.0, 21.49], [2.6, 7.52, 23.64], [2.61, 4.51, 24.66], [5.21, 6.01, 25.68], [8.8, 1.77, 38.11], [8.41, 3.39, 35.75], [7.2, 2.23, 33.4], [8.81, 1.8, 31.06], [8.41, 3.44, 28.68], [6.0, 1.08, 38.11], [5.6, 2.7, 35.75], [4.4, 1.54, 33.4], [5.97, 1.09, 31.05], [5.6, 2.74, 28.7], [2.8, 8.02, 38.11], [7.6, 0.61, 35.75], [1.19, 8.48, 33.4], [2.8, 8.03, 31.08], [7.61, 0.64, 28.8], [3.2, 0.38, 38.11], [2.8, 2.0, 35.75], [1.59, 0.85, 33.4], [3.21, 0.38, 31.05], [2.81, 2.04, 28.81], [-0.01, 7.32, 38.11], [-0.41, 8.94, 35.75], [-1.61, 7.78, 33.4], [-0.0, 7.36, 31.05], [-0.4, 8.98, 28.57], [1.99, 5.24, 38.11], [1.6, 6.86, 35.75], [0.39, 5.7, 33.4], [1.99, 5.25, 31.06], [1.61, 6.9, 28.73], [-4.82, 8.71, 38.11], [-0.01, 1.31, 35.75], [9.2, 0.15, 33.4], [-4.82, 8.74, 31.05], [-0.0, 1.34, 28.67], [-2.81, 6.63, 38.11], [-3.21, 8.25, 35.75], [6.0, 7.09, 33.4], [-2.82, 6.65, 31.08], [-3.21, 8.28, 28.7], [-0.81, 4.55, 38.11], [-1.21, 6.16, 35.75], [-2.42, 5.01, 33.4], [-0.81, 4.57, 31.06], [-1.22, 6.21, 28.77], [1.19, 2.47, 38.11], [0.79, 4.08, 35.75], [-0.41, 2.93, 33.4], [1.18, 2.48, 31.07], [0.8, 4.11, 28.71], [4.8, 5.94, 38.11], [4.4, 7.55, 35.75], [3.19, 6.4, 33.4], [4.79, 5.95, 31.05], [4.4, 7.6, 28.71], [6.8, 3.85, 38.11], [6.4, 5.47, 35.75], [5.2, 4.32, 33.4], [6.81, 3.86, 31.06], [6.42, 5.5, 28.75], [4.0, 3.16, 38.11], [3.6, 4.78, 35.75], [2.39, 3.62, 33.4], [4.0, 3.19, 31.07], [3.59, 4.81, 28.66]], "largest_force_eV_per_A": 0.015}, "notes_on_the_results": {"known_limit": "Against measurements of liquid metals on crystals with a gap, this method's works of separation did worse than predicting no change. They are those of ideal, clean faces, and can be many times the measured ones, above all on diamond, SiC and nitrides. Our DFT code often warns that a k-mesh, which is shifted off Γ, lacks the crystal's symmetry. For 107 bulk crystals with that warning, the HSE06 gaps were within 0.1 eV of VASP's. Its effect on the slabs is untested. "}, "run_times": ["structure search with the learned potential PET-MAD and D3 (125 atoms): 120 s on 16 vCPUs (AMD EPYC).", "r²SCAN+rVV10 potentials and edges of a bulk crystal in our DFT code (3 atoms): 11 s on 16 vCPUs (AMD EPYC).", "HSE06 band edges of a bulk crystal in our DFT code (3 atoms): 8 s on 16 vCPUs (AMD EPYC).", "r²SCAN+rVV10 relaxation of a slab in our DFT code, 3 runs (60 to 125 atoms): 34 to 316 s each on 16 vCPUs (AMD EPYC).", "r²SCAN+rVV10 single point of a slab in our DFT code, 3 runs (60 to 125 atoms): 76 to 569 s each on 16 vCPUs (AMD EPYC, Intel Xeon)."]}